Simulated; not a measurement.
{"material": "P-31c Ti₆O(0001) on P6₃/mmc MoS₂(0001)", "family": "metals on semiconductors and insulators", "design": {"substrate": "MoS2", "film": "Ti6O", "fit": 1}, "method": "One abrupt interface between two stoichiometric slabs in vacuum, at 0 K, with the film strained to the substrate. Indices are on the axes of each space group's standard setting. Each crystal was relaxed beforehand in r²SCAN+rVV10 in VASP. The learned potential PET-MAD ranked its faces and endings, and with D3 chose the arrangement, and but for magnetic metals and some other magnets set the film's thinning and inner displacements and each slab's far face, which DFT holds as they are. r²SCAN+rVV10 in our DFT code (PAW, 480 eV, dipole correction) relaxed up to 6 Å on each side of the interface, and the same atoms of each slab alone, for up to three pairs of endings. The values are those of the pair with the highest work of separation less the cost of its two cuts, which is the potential's less what the bare slabs gain in DFT. Band edges are those of the unstrained bulk crystals in HSE06, plus any spin–orbit shift from r²SCAN in VASP, lined up by the atoms' potentials in each slab's middle, and followed to the interface along any field there.", "check_against_measurements": {"summary": "The barriers were compared with published measurements on 249 pairs, whatever face was measured and with a pair's two barriers related by its measured gap, and were 0.45 eV off for electrons and 0.53 for holes (root mean square), with the largest misses on wide gaps. Their differences between two substrates under one metal beat predicting none, though for electrons only narrowly without the gaps of over 5 eV, but those between two metals on one substrate didn't: they were 0.44 eV off against 0.38, though 70% of those measured at 0.2 eV or more had the right sign. The works were compared with those of 62 pairs, mostly from liquid drops on ceramics or glass and then raised by 28% (the median by which the solid metals' calculated surface energies exceed their liquids' measured surface tensions), and were 0.76 J/m² too high on average, most of all on nitrides, SiC and diamond, and their differences were worse than predicting none (1.04 against 0.54 J/m²). The dipole is unchecked. Where two metals' barriers were calculated to differ by 0.65 eV or more, the measured difference was typically a third of that, so a ranking of metals is the calculation's, and may not hold in real contacts. The 25 electron barriers that were calculated at 0.6 eV or less, with 1.5 eV or more for holes, were 0.5 eV too low on average. About a fifth of the library was added after this comparison: most of its magnets, ordered alloys and semimetals, every crystal of over 24 atoms, and those with Pr, Nd or a noble gas. Eleven electron barriers with those metals, seven of them Cr's, were then 0.77 eV off, or 0.43 without Cr on BN, which was 2.2 eV too low. Three more were stopped unfinished.", "properties": {"electron barrier": {"bar": "missed, with an error in a change of substrate of 0.63 eV, against a bar of 0.40 and 1.31 for predicting no change", "least_change_taken_as_resolved": "0.65 eV"}, "hole barrier": {"bar": "missed, with an error in a change of substrate of 0.80 eV, against a bar of 0.40 and 1.71 for predicting no change", "least_change_taken_as_resolved": "0.8 eV"}}, "failed": {"a barrier's change between two metals on one substrate": "an error of 0.44 eV, against a bar of 0.40 and 0.38 for predicting no change", "work of separation": "an error in a change of 1.04 J/m², against a bar of 0.45 and 0.54 for predicting no change"}}, "known_limit": "Against measurements of liquid metals on crystals with a gap, this method's works of separation did worse than predicting no change. They are those of ideal, clean faces, and can be many times the measured ones, above all on diamond, SiC and nitrides.", "warnings": ["Nothing tests how far the two crystals would react in time, or whether this interface could be grown. Other faces, endings or oxygen contents can give very different values."], "substrate": {"formula": "MoS2", "space_group": "P6_3/mmc", "lattice_lengths_A": [3.175, 3.175, 12.402], "face": "(0001)", "cells_in_the_ending": 1, "outer_planes_before_relaxing": "S, Mo at 1.6 Å", "on_the_relaxed_bare_face": "each element's outermost atom lies at a depth of 0.0 Å for S and 1.6 Å for Mo", "hse06_gap_eV": 1.45, "r2scan_rvv10_gap_without_spin_orbit_coupling_eV": 1.01, "spin_orbit_coupling_included": true, "bare_ionisation_energy_eV": 5.73, "bare_electron_affinity_eV": 4.29}, "film": {"formula": "Ti6O", "space_group": "P-31c", "lattice_lengths_A": [5.097, 5.097, 9.437], "face": "(0001)", "cells_in_the_ending": 1, "outer_planes_before_relaxing": "Ti₃, Ti₃ at 2.2 Å", "on_the_relaxed_bare_face": "each element's outermost atom lies at a depth of 0.0 Å for Ti and 3.8 Å for O", "note": "The lattice lengths are the unstrained crystal's, and the bare levels the strained film's.", "bare_work_function_eV": 4.51}, "fit": "3 cells of Ti₆O(0001) on 7 of MoS₂(0001), with [10-10] along [5-4-10], in 61.1 Å² and 147 atoms; the film is strained by −4.9% and −4.9% in the plane and +2.6% along its normal", "values": {"electron_barrier_eV": 0.7, "hole_barrier_eV": 0.75, "work_of_separation_J_per_m2": 2.12, "shortest_distance_across_A": 2.32, "interface_dipole_eV": -0.47}, "standard_errors": {}, "definitions": {"electron_barrier_eV": "The substrate's conduction edge less the Fermi level.", "hole_barrier_eV": "The Fermi level less the substrate's valence edge.", "work_of_separation_J_per_m2": "The energy to part the interface into two relaxed slabs, with the film still strained.", "shortest_distance_across_A": "The shortest distance between an atom of the substrate and one of the film.", "interface_dipole_eV": "How far joining raises the film's levels against the substrate's, from where a common vacuum level puts them."}, "search": ["the learned potential PET-MAD, with D3's dispersion, relaxed 48 placings of 2 pairs of endings, and has a work of separation of 2.51 J/m² for this one", "MoS₂ ends, before relaxing and in one cell of its face, in S, Mo at 1.6 Å", "Ti₆O ends, before relaxing and in one cell of its face, in Ti₃, Ti₃ at 2.2 Å"], "other_endings": [], "bonding": "shortest distance across 2.32 Å (Ti–S, the film's atom first); contacts within 1.17 times their covalent radii and 0.7 Å of both atoms' shortest: Ti–S 29.5 per nm² at 2.32–2.68 Å", "structure": {"cell_A": [[-1.587, 8.248, 0.0], [-6.35, -5.499, 0.0], [0.0, 0.0, 50.4]], "symbols": "S Mo S S Mo S S Mo S S Mo S S Mo S S Mo S S Mo S S Mo S S Mo S S Mo S S Mo S S Mo S S Mo S S Mo S S Mo S S Mo S S Mo S S Mo S S Mo S S Mo S S Mo S S Mo S S Mo S S Mo S S Mo S S Mo S S Mo S S Mo S O Ti Ti Ti Ti Ti Ti O Ti Ti Ti Ti Ti Ti O Ti Ti Ti Ti Ti Ti O Ti Ti Ti Ti Ti Ti O Ti Ti Ti Ti Ti Ti O Ti Ti Ti Ti Ti Ti O Ti Ti Ti Ti Ti Ti O Ti Ti Ti Ti Ti Ti O Ti Ti Ti Ti Ti Ti", "substrate_atoms": 84, "positions_from_the_learned_potential_A": [[-3.18, -1.83, 6.89], [-4.76, -0.92, 8.44], [-3.18, -1.83, 10.0], [-4.76, -0.92, 13.05], [-3.17, -1.83, 14.6], [-4.76, -0.92, 16.16], [-3.17, -1.83, 19.25], [-4.76, -0.92, 20.81], [-3.17, -1.83, 22.36], [-4.73, -0.9, 25.3], [-3.15, -1.8, 26.87], [-4.8, -0.93, 28.48], [-4.76, 0.92, 6.89], [-6.35, 1.83, 8.44], [-4.76, 0.92, 10.0], [-6.35, 1.83, 13.05], [-4.76, 0.92, 14.6], [-6.35, 1.83, 16.16], [-4.76, 0.92, 19.25], [-6.35, 1.83, 20.81], [-4.76, 0.92, 22.36], [-6.35, 1.86, 25.35], [-4.79, 0.9, 26.88], [-6.43, 1.93, 28.55], [-1.59, 0.92, 6.89], [-3.18, 1.83, 8.44], [-1.59, 0.92, 10.0], [-3.17, 1.83, 13.05], [-1.59, 0.92, 14.6], [-3.17, 1.83, 16.16], [-1.59, 0.92, 19.25], [-3.17, 1.83, 20.81], [-1.59, 0.92, 22.36], [-3.18, 1.81, 25.35], [-1.56, 0.89, 26.86], [-3.19, 1.72, 28.56], [-3.18, 3.67, 6.89], [-4.76, 4.58, 8.44], [-3.18, 3.67, 10.0], [-4.76, 4.58, 13.05], [-3.17, 3.67, 14.6], [-4.76, 4.58, 16.16], [-3.17, 3.67, 19.25], [-4.76, 4.58, 20.81], [-3.17, 3.67, 22.36], [-4.72, 4.59, 25.35], [-3.13, 3.64, 26.88], [-4.63, 4.63, 28.56], [-6.35, 3.67, 6.89], [-6.35, -3.67, 8.44], [-6.35, 3.67, 10.0], [-6.35, -3.67, 13.05], [-6.35, 3.67, 14.6], [-6.35, -3.67, 16.16], [-6.35, 3.67, 19.25], [-6.35, -3.67, 20.81], [-6.35, 3.67, 22.36], [-6.34, -3.68, 25.3], [-6.34, 3.72, 26.87], [-6.33, -3.6, 28.48], [-6.35, -1.83, 6.89], [-1.59, 4.58, 8.44], [-6.35, -1.83, 10.0], [-1.59, 4.58, 13.05], [-6.35, -1.83, 14.6], [-1.59, 4.58, 16.16], [-6.35, -1.83, 19.25], [-1.59, 4.58, 20.81], [-6.35, -1.83, 22.36], [-1.6, 4.6, 25.3], [-6.34, -1.83, 26.81], [-1.54, 4.56, 28.48], [-1.59, 6.42, 6.89], [-1.59, -0.92, 8.44], [-1.59, 6.42, 10.0], [-1.59, -0.92, 13.05], [-1.59, 6.42, 14.6], [-1.59, -0.92, 16.16], [-1.59, 6.42, 19.25], [-1.59, -0.92, 20.81], [-1.59, 6.42, 22.36], [-1.58, -0.91, 25.32], [-1.61, 6.42, 26.86], [-1.57, -0.91, 28.6], [-6.32, 2.47, 43.51], [-4.75, 2.77, 42.45], [-6.85, 0.96, 42.46], [-5.78, -4.57, 42.46], [-0.5, 2.17, 40.17], [-4.73, -1.51, 40.17], [-5.79, 4.0, 40.17], [-5.27, -3.03, 38.92], [-5.79, -4.55, 37.67], [-3.69, -2.72, 37.66], [-6.32, -1.81, 37.66], [-5.81, 3.99, 35.32], [-1.54, 7.65, 35.34], [-5.25, 1.25, 35.31], [-6.29, 2.48, 34.05], [-4.78, 2.77, 32.64], [-6.75, 0.93, 32.85], [-5.85, -4.59, 32.85], [-0.57, 2.2, 30.74], [-4.8, -1.6, 30.74], [-6.05, 3.82, 30.24], [-3.14, -1.2, 43.51], [-1.57, -0.9, 42.45], [-3.67, -2.71, 42.46], [-4.2, 0.01, 42.46], [-5.26, 1.25, 40.17], [-3.14, 3.08, 40.17], [-2.62, 0.34, 40.17], [-3.68, 1.56, 38.92], [-4.21, 0.03, 37.67], [-2.1, 1.86, 37.66], [-4.74, 2.77, 37.66], [-2.62, 0.33, 35.35], [-4.72, -1.49, 35.37], [-3.69, 5.84, 35.37], [-3.14, -1.21, 34.09], [-1.56, -0.9, 32.84], [-3.67, -2.81, 32.88], [-4.18, -0.03, 32.81], [-5.02, 1.11, 30.24], [-3.19, 3.35, 30.25], [-2.46, 0.42, 30.54], [-1.55, 3.38, 43.51], [-6.34, -1.81, 42.45], [-2.08, 1.87, 42.46], [-2.61, 4.59, 42.46], [-3.67, 5.83, 40.17], [-1.55, 7.66, 40.17], [-1.03, 4.92, 40.17], [-2.09, 6.14, 38.92], [-2.62, 4.61, 37.67], [-6.86, 0.94, 37.66], [-1.56, -0.89, 37.66], [-1.04, 4.92, 35.39], [-3.18, 3.1, 35.36], [-0.53, 2.15, 35.38], [-1.61, 3.4, 34.15], [-6.31, -1.84, 33.05], [-2.21, 1.93, 32.87], [-2.59, 4.65, 32.84], [-3.87, 5.91, 30.55], [-1.55, 7.42, 30.54], [-0.95, 4.87, 30.73]], "relaxed_positions_A": [[-3.18, -1.83, 6.89], [-4.76, -0.92, 8.44], [-3.18, -1.83, 10.0], [-4.76, -0.92, 13.05], [-3.17, -1.83, 14.6], [-4.76, -0.92, 16.16], [-3.17, -1.83, 19.25], [-4.76, -0.92, 20.81], [-3.17, -1.83, 22.36], [-4.72, -0.86, 25.37], [-3.13, -1.79, 26.92], [-4.81, -0.91, 28.49], [-4.76, 0.92, 6.89], [-6.35, 1.83, 8.44], [-4.76, 0.92, 10.0], [-6.35, 1.83, 13.05], [-4.76, 0.92, 14.6], [-6.35, 1.83, 16.16], [-4.76, 0.92, 19.25], [-6.35, 1.83, 20.81], [-4.76, 0.92, 22.36], [-6.36, 1.88, 25.41], [-4.8, 0.96, 26.95], [-6.49, 1.95, 28.67], [-1.59, 0.92, 6.89], [-3.18, 1.83, 8.44], [-1.59, 0.92, 10.0], [-3.17, 1.83, 13.05], [-1.59, 0.92, 14.6], [-3.17, 1.83, 16.16], [-1.59, 0.92, 19.25], [-3.17, 1.83, 20.81], [-1.59, 0.92, 22.36], [-3.18, 1.82, 25.42], [-1.56, 0.9, 26.92], [-3.16, 1.68, 28.66], [-3.18, 3.67, 6.89], [-4.76, 4.58, 8.44], [-3.18, 3.67, 10.0], [-4.76, 4.58, 13.05], [-3.17, 3.67, 14.6], [-4.76, 4.58, 16.16], [-3.17, 3.67, 19.25], [-4.76, 4.58, 20.81], [-3.17, 3.67, 22.36], [-4.72, 4.6, 25.42], [-3.16, 3.64, 26.95], [-4.62, 4.69, 28.67], [-6.35, 3.67, 6.89], [-6.35, -3.67, 8.44], [-6.35, 3.67, 10.0], [-6.35, -3.67, 13.05], [-6.35, 3.67, 14.6], [-6.35, -3.67, 16.16], [-6.35, 3.67, 19.25], [-6.35, -3.67, 20.81], [-6.35, 3.67, 22.36], [-6.32, -3.68, 25.37], [-6.3, 3.71, 26.94], [-6.32, -3.58, 28.5], [-6.35, -1.83, 6.89], [-1.59, 4.58, 8.44], [-6.35, -1.83, 10.0], [-1.59, 4.58, 13.05], [-6.35, -1.83, 14.6], [-1.59, 4.58, 16.16], [-6.35, -1.83, 19.25], [-1.59, 4.58, 20.81], [-6.35, -1.83, 22.36], [-1.62, 4.6, 25.36], [-6.35, -1.81, 26.85], [-1.54, 4.57, 28.5], [-1.59, 6.42, 6.89], [-1.59, -0.92, 8.44], [-1.59, 6.42, 10.0], [-1.59, -0.92, 13.05], [-1.59, 6.42, 14.6], [-1.59, -0.92, 16.16], [-1.59, 6.42, 19.25], [-1.59, -0.92, 20.81], [-1.59, 6.42, 22.36], [-1.57, -0.9, 25.37], [-1.61, 6.43, 26.92], [-1.57, -0.89, 28.68], [-6.32, 2.45, 43.64], [-4.75, 2.75, 42.57], [-6.85, 0.93, 42.59], [-5.79, -4.6, 42.58], [-0.5, 2.14, 40.3], [-4.73, -1.53, 40.3], [-5.8, 3.98, 40.3], [-5.27, -3.05, 39.05], [-5.8, -4.57, 37.79], [-3.69, -2.74, 37.79], [-6.33, -1.83, 37.79], [-5.81, 3.96, 35.45], [-1.54, 7.64, 35.48], [-5.26, 1.22, 35.44], [-6.3, 2.45, 34.17], [-4.77, 2.74, 32.73], [-6.75, 0.91, 32.94], [-5.8, -4.59, 32.92], [-0.57, 2.19, 30.8], [-4.83, -1.64, 30.78], [-6.07, 3.86, 30.29], [-3.14, -1.22, 43.64], [-1.58, -0.92, 42.57], [-3.67, -2.73, 42.59], [-4.2, -0.01, 42.58], [-5.26, 1.23, 40.3], [-3.15, 3.06, 40.3], [-2.62, 0.32, 40.3], [-3.68, 1.53, 39.05], [-4.21, 0.01, 37.79], [-2.1, 1.84, 37.79], [-4.74, 2.75, 37.79], [-2.63, 0.3, 35.49], [-4.73, -1.52, 35.49], [-3.68, 5.82, 35.51], [-3.15, -1.24, 34.21], [-1.55, -0.9, 33.0], [-3.65, -2.82, 32.95], [-4.19, -0.07, 32.88], [-5.0, 1.04, 30.22], [-3.15, 3.39, 30.22], [-2.47, 0.41, 30.7], [-1.56, 3.36, 43.64], [-6.34, -1.83, 42.57], [-2.09, 1.85, 42.59], [-2.61, 4.57, 42.58], [-3.68, 5.81, 40.3], [-1.56, 7.64, 40.3], [-1.03, 4.9, 40.3], [-2.1, 6.12, 39.05], [-2.62, 4.59, 37.79], [-6.87, 0.92, 37.79], [-1.56, -0.91, 37.79], [-1.05, 4.89, 35.51], [-3.18, 3.07, 35.49], [-0.55, 2.12, 35.49], [-1.61, 3.37, 34.25], [-6.31, -1.87, 33.12], [-2.2, 1.92, 32.93], [-2.59, 4.61, 32.92], [-3.83, 5.93, 30.72], [-1.54, 7.46, 30.71], [-0.93, 4.86, 30.81]], "largest_force_eV_per_A": 0.055}, "run_times": ["structure search with the learned potential PET-MAD and D3 (147 atoms): 234 s on 16 vCPUs (AMD EPYC).", "r²SCAN+rVV10 potentials and edges of a bulk crystal in our DFT code (6 atoms): 5 s on 16 vCPUs (Intel Xeon).", "HSE06 band edges of a bulk crystal in our DFT code (6 atoms): 6 s on 16 vCPUs (AMD EPYC).", "r²SCAN+rVV10 relaxation of a slab in our DFT code, 3 runs (63 to 147 atoms): 41 to 350 s each on 16 vCPUs (AMD EPYC).", "r²SCAN+rVV10 single point of a slab in our DFT code (147 atoms): 390 s on 60 vCPUs (Intel Xeon).", "r²SCAN+rVV10 single point of a slab in our DFT code, 2 runs (63 to 84 atoms): 146 to 161 s each on 16 vCPUs (AMD EPYC)."]}